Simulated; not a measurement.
{"property": "ideal tensile strength", "host": "Mo", "host_structure": "bcc", "load": "tension along [1 0 0]", "guest": "V on 1 of 16 Mo sites", "cell": "Mo15V", "series": ["The ideal strength of bcc Mo in tension along [1 0 0], with a guest on 1 of 16 Mo sites", "The ideal strength of bcc Mo in tension along [1 0 0], by its share of V on Mo sites"], "definition": "The crystal is stretched along [1 0 0], which is z, with its atoms and the other five stresses relaxed. The x axis is along [0 1 0]. The guests form an ordered, neutral superlattice, whether or not so much would dissolve. Its planes of guests can set the peak, so a random solution's strength may be quite different. The ideal strength is the first peak of the true stress against the engineering strain, along a path that keeps the cell's periodicity and the symmetry that the load leaves. It is an upper bound for a crystal with no defects, and real ones usually fail far below it.", "method": "r²SCAN, PBEsol and RPBE each relaxed the crystal and followed its own path, in VASP 6.6.1 (a patched build), in a cell of 16 atoms with 432 k-points and Methfessel–Paxton smearing of 0.2 eV. All values are from plane waves to 600 eV and the PAW datasets Mo_sv_GW and V_sv_GW. Stresses were corrected for the basis's Pulay stress. An optimiser of ours relaxed whatever the load's symmetry leaves free, until what was left should change the stress by about 1% or 0.02 GPa, though a point, even the peak, can be some 6% high where the crystal is about to give way. The highest point was then nudged, within that symmetry, and relaxed again more tightly. A fall of under 2% or 0.12 GPa isn't counted as a peak. The peak is the highest calculated point, so its strain can be off by half a step, and its stress can be about 2% low. The runs had no spin, and at the highest stress a start from parallel moments found no lower state. With no load, the cell was also relaxed from a shake, which found nothing over 0.015 eV lower. The pure host's path, on its own usual k-mesh, was tested near its highest stress, and further back if it was unstable there. The test took the phonons by finite displacements (Phonopy), at the 32 wavevectors of a supercell of 32 atoms with 216 k-points, and long waves in every direction from the elastic constants under that stress. It misses instabilities at other wavevectors, and any that has healed by that strain. Wavevectors are in the conventional cell's reciprocal vectors. There is no spin–orbit coupling, zero-point motion or temperature.", "known_errors": "Values of this sort haven't been checked against measurements. In a sample of cases, a finer k-mesh with less smearing moved most peaks by under 1%, but several metals' by up to 7%. Where a curve pauses, the mesh can also decide whether that pause counts as the first peak, and so change the value severalfold. Single points in a second code, our DFT code, on the same structures gave most peak stresses within 2%, and all over 1 GPa within 6%. A metal's first slope is less certain than its peak. In tests of a metal with a guest, the finer mesh moved changes from the pure host of under 20% by up to 2 percentage points, so a smaller change means little.", "peak_stress_GPa": {"r2SCAN": 31.0, "PBEsol": 29.9, "RPBE": 27.1}, "strain_at_the_peak_percent": {"r2SCAN": 12.5, "PBEsol": 12.5, "RPBE": 12.5}, "how_the_path_ends": {"r2SCAN, PBEsol and RPBE": "The stress passes through a smooth peak."}, "earlier_instability": "Whether a distortion that the path forbids sets in earlier wasn't tested. In r²SCAN, in the pure host, no tested phonon or long wave is clearly unstable at a strain of 12.5%, where the stress is 100% of its highest.", "pure_host_peak_stress_on_the_same_k_points_GPa": {"r2SCAN": 31.6, "PBEsol": 30.1, "RPBE": 27.4}, "agreement_on_the_change": "Every method is within 2 percentage points of zero.", "unstrained_crystal": {"space_group": "Pm-3m (221)", "conventional_cell_to_which_the_indices_refer_as_a_mean_over_the_supercell": {"r2SCAN": {"a_ang": 3.142}, "PBEsol": {"a_ang": 3.121}, "RPBE": {"a_ang": 3.166}}, "volume_that_the_guest_adds_good_to_about_1_r2SCAN_ang3": -2.3, "structure_r2SCAN": {"cell_ang": [[0.0, 6.283, 0.0], [6.283, 0.0, 0.0], [0.0, 0.0, -6.283]], "atoms_ang": ["Mo 1.563 4.720 -4.720", "Mo 4.720 1.563 -4.720", "Mo 0.000 0.000 -3.142", "Mo 1.563 1.563 -1.563", "Mo 3.142 0.000 0.000", "Mo 0.000 3.142 0.000", "Mo 1.563 1.563 -4.720", "Mo 3.142 3.142 -3.142", "Mo 4.720 1.563 -1.563", "Mo 1.563 4.720 -1.563", "Mo 3.142 3.142 0.000", "Mo 4.720 4.720 -4.720", "Mo 0.000 3.142 -3.142", "Mo 3.142 0.000 -3.142", "Mo 4.720 4.720 -1.563", "V 0.000 0.000 0.000"]}}, "path_r2SCAN": {"columns": ["strain_percent", "stress_GPa", "energy_meV_per_atom", "volume_change_percent", "strain_along_x_percent", "strain_along_y_percent", "the_Mo–Mo_bond_that_stretches_most_ang"], "rows": ["0.0 | 0.02 | 0.0 | 0.0 | 0.0 | 0.0 | 3.156", "1.0 | 3.99 | 1.9 | 0.5 | -0.2 | -0.2 | 3.188", "2.5 | 9.49 | 11.7 | 1.2 | -0.6 | -0.6 | 3.235", "5.0 | 17.7 | 44.1 | 2.5 | -1.2 | -1.2 | 3.315", "7.5 | 24.6 | 94.0 | 3.7 | -1.8 | -1.8 | 3.396", "10.0 | 29.2 | 156.7 | 4.7 | -2.4 | -2.4 | 3.482", "12.5 | 31.0 | 226.0 | 5.3 | -3.2 | -3.2 | 3.588", "15.0 | 30.6 | 295.3 | 5.6 | -4.2 | -4.2 | 3.707", "17.5 | 29.2 | 361.3 | 5.9 | -5.1 | -5.1 | 3.85"]}, "path_PBEsol_strain_percent_and_stress_GPa": "0.0 0.01; 1.0 3.9; 2.5 9.29; 5.0 17.2; 7.5 24.0; 10.0 28.4; 11.2 29.5; 12.5 29.9; 13.8 29.4; 15.0 28.7", "path_RPBE_strain_percent_and_stress_GPa": "0.0 0.0; 1.0 3.58; 2.5 8.48; 5.0 15.7; 7.5 21.7; 10.0 25.7; 11.2 26.8; 12.5 27.1; 15.0 26.2", "at_the_highest_stress_r2SCAN": {"space_group": "P4/mmm (123)", "stresses_xx_yy_zz_yz_xz_xy_GPa_tension_positive": [0.0, 0.0, 31.0, 0.0, 0.0, 0.0], "bonds_in_the_cell_with_their_lengths_unstrained_and_here_ang": ["4 Mo–Mo: 3.16 to 3.59", "2 Mo–V: 3.14 to 3.53", "6 Mo–Mo: 3.14 to 3.53", "4 Mo–Mo: 3.13 to 3.48", "16 Mo–Mo: 2.72 to 2.80", "8 Mo–Mo: 2.73 to 2.81", "8 Mo–Mo: 2.72 to 2.79", "3 more sets", "4 Mo–V: 3.14 to 3.04", "8 Mo–Mo: 3.13 to 3.03", "8 Mo–Mo: 3.16 to 3.05"], "structure": {"cell_ang": [[0.0, 6.08, 0.0], [6.08, 0.0, 0.0], [0.0, 0.0, -7.068]], "atoms_ang": ["Mo 1.513 4.567 -5.328", "Mo 4.567 1.513 -5.328", "Mo 0.000 0.000 -3.534", "Mo 1.513 1.513 -1.740", "Mo 3.040 0.000 0.000", "Mo 0.000 3.040 0.000", "Mo 1.513 1.513 -5.328", "Mo 3.040 3.040 -3.534", "Mo 4.567 1.513 -1.740", "Mo 1.513 4.567 -1.740", "Mo 3.040 3.040 0.000", "Mo 4.567 4.567 -5.328", "Mo 0.000 3.040 -3.534", "Mo 3.040 0.000 -3.534", "Mo 4.567 4.567 -1.740", "V 0.000 0.000 0.000"]}}, "run_times": ["r²SCAN relaxation of the crystal, in VASP, 2 runs (1 atoms): 29 to 178 s each on 16 vCPUs (AMD EPYC).", "r²SCAN relaxations of the crystal with its guest, in VASP (16 atoms): 5,481 s on 32 vCPUs (Intel Xeon).", "r²SCAN relaxations along the path, in VASP, 4 runs (16 atoms): 1,096 to 1,875 s each on 32 vCPUs (AMD EPYC, Intel Xeon).", "r²SCAN relaxations along the path, in VASP, 2 runs (1 atoms): 404 to 839 s each on 16 vCPUs (AMD EPYC).", "r²SCAN phonons and stiffness of the unstrained crystal, in VASP (32 atoms): 2,504 s on 32 vCPUs (Intel Xeon).", "r²SCAN phonons and stiffness of the strained crystal, in VASP (32 atoms): 2,670 s on 32 vCPUs (Intel Xeon).", "r²SCAN single point at the peak, and a trial of moments, in VASP (16 atoms): 1,209 s on 32 vCPUs (Intel Xeon).", "PBEsol relaxation of the crystal, in VASP (16 atoms): 242 s on 32 vCPUs (AMD EPYC).", "PBEsol relaxations along the path, in VASP, 3 runs (16 atoms): 254 to 1,746 s each on 32 vCPUs (AMD EPYC).", "PBEsol relaxation of the crystal, in VASP (1 atoms): 20 s on 16 vCPUs (AMD EPYC).", "PBEsol relaxations along the path, in VASP (1 atoms): 135 s on 16 vCPUs (AMD EPYC).", "RPBE relaxation of the crystal, in VASP (16 atoms): 368 s on 32 vCPUs (AMD EPYC).", "RPBE relaxations along the path, in VASP, 3 runs (16 atoms): 350 to 2,007 s each on 32 vCPUs (AMD EPYC).", "RPBE relaxation of the crystal, in VASP (1 atoms): 20 s on 16 vCPUs (AMD EPYC).", "RPBE relaxations along the path, in VASP (1 atoms): 184 s on 16 vCPUs (AMD EPYC)."]}